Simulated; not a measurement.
{"formula": "YAg(SO4)2", "space_group": "P2_1/m", "property": "band gap", "method": {"name": "HSE06, without phonons or spin–orbit coupling, but for the values that name the coupling", "program": "dft"}, "notes": ["Coordinates of k are in the reciprocal axes of the conventional cell."], "structure": {"cell": {"a": 4.712, "b": 6.862, "c": 9.926, "beta": 95.3}, "sites": [["Ag", "2e", 0.1595, 0.25, 0.36], ["Y", "2e", 0.1576, 0.25, 0.8305], ["S", "2e", 0.631, 0.25, 0.0721], ["S", "2e", 0.6834, 0.25, 0.6061], ["O", "2e", 0.3157, 0.25, 0.0612], ["O", "2e", 0.3839, 0.25, 0.6395], ["O", "2e", 0.6911, 0.25, 0.4602], ["O", "2e", 0.7108, 0.25, 0.9291], ["O", "4f", 0.1623, 0.5803, 0.3263], ["O", "4f", 0.2547, 0.5759, 0.8562]], "relaxed_in": "r²SCAN", "starting_structure": "a guess, made by putting other elements into another crystal's structure, and relaxing or resizing it with learned potentials"}, "values": {"band_gap_eV": 5.05, "gap_type": "indirect", "valence_top_at": "zone-boundary point k = (0.5, 0.5, −0.5)", "conduction_bottom_at": "Γ", "least_direct_gap_eV": 5.83, "least_direct_gap_at": "Γ", "band_gap_with_spin_orbit_eV": 5.01}, "ground_state": {"method": "r²SCAN", "program": "dft", "energy_above_hull_meV_per_atom": 0, "band_gap_eV": 3.63, "magnetic_order": "none"}, "notes_on_the_results": {"notes": ["The gap with spin–orbit coupling is HSE06's, less the 0.04 eV that the coupling takes from the gap in r²SCAN on this structure."], "on_the_method": {"known_error": "In our tests on crystals other than halides to which it gave 4 to 6 eV, HSE06 missed 14 measured band gaps by 0.4 eV on average, nearly always too narrow, and 28 edges of absorption by as much, either way."}}, "run_times": {"this_property": ["HSE06 single point with band energies (24 atoms, 16 k-points, bands at 4 k-points): 24 s on 16 vCPUs (AMD EPYC).", "r²SCAN+SOC single point with band energies (24 atoms, 30 k-points, with a search for the band edges over many further k-points): 32 s on 16 vCPUs (AMD EPYC).", "Together these used 15 vCPU-minutes.", "Of these, the runs added for a study of the band edges with spin–orbit coupling (methods run: r²SCAN+SOC) used 8.5 vCPU-minutes.", "A calculation may also rest on runs that weren't added for it."]}}